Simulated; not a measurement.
{"formula": "BaBr2·H2O", "space_group": "Pnma", "property": "effective masses", "method": {"name": "r²SCAN without spin–orbit coupling or phonons, as the bare bands' conductivity masses, averaged over each edge's carriers at 300 K", "program": "The DFT code and BoltzTraP2 26.3.1", "known_error": "In our tests against HSE06 with spin–orbit coupling, r²SCAN's mean masses were 8% off for the electrons of 12 semiconductors and 13% off for the holes of nine, which were mostly too light."}, "notes": ["A carrier's mass is the harmonic mean over directions.", "The distance to the next band is the least at one k-point, among the states within 0.1 eV of the edge.", "The remaining notes are on the crystal's structure and ground state.", "The gap in r²SCAN is typically 20 to 30% too narrow, by our tests."], "values": {"electron_mass_mₑ": 0.36, "electron_masses_by_direction_mₑ": {"along b": 0.33, "along c": 0.37, "along a": 0.39}, "electron_density_of_states_mass_mₑ": 0.36, "effective_density_of_conduction_states_at_300_K_per_cm3": 5.4e+18, "conduction_bottom_at": "Γ", "distance_to_the_next_conduction_band_eV": 0.07, "hole_mass_mₑ": 1.9, "hole_masses_by_direction_mₑ": {"along a": 1.1, "along b": 2.4, "along c": 3.8}, "hole_density_of_states_mass_mₑ": 2.0, "effective_density_of_valence_states_at_300_K_per_cm3": 7.1e+19, "valence_top_at": "Γ", "distance_to_the_next_valence_band_eV": 0.03}, "structure": {"cell": {"a": 11.666, "b": 4.617, "c": 9.477}, "sites": [["Ba", "4c", 0.1905, 0.25, 0.1149], ["O", "4c", 0.168, 0.25, 0.6096], ["H", "4c", 0.1091, 0.25, 0.6822], ["H", "4c", 0.1242, 0.25, 0.5226], ["Br", "4c", 0.3848, 0.25, 0.85], ["Br", "4c", 0.3972, 0.25, 0.3808]], "relaxed_in": "r²SCAN", "starting_structure": "a guess, made by putting other elements into another crystal's structure, and relaxing or resizing it with learned potentials"}, "ground_state": {"method": "r²SCAN", "program": "dft", "energy_above_hull_meV_per_atom": 0, "magnetic_order": "none"}, "run_times": {"this_property": ["r²SCAN single point with band energies, 6 runs (24 atoms, 20 k-points): from 8 s (bands at 31 k-points) to 41 s (bands at 320 k-points) on 16 vCPUs, summing to 2.0 min.", "BoltzTraP2, band interpolation and Boltzmann transport (24 atoms, 11 bands, 374 irreducible k-points): 12 s on 4 vCPUs (AMD EPYC).", "Together these used 32 vCPU-minutes."]}}